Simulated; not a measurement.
{"material": "amorphous Si₈₅Al₁₅ oxide", "family": "silicate, aluminate and oxynitride glasses", "design": {"Al": 15, "Mg": 0, "Sr": 0, "La": 0, "Y": 0, "Sc": 0, "Ta": 0, "Ti": 0, "nitrogen": 0}, "nominal_atomic_percent": {"Si": 29.06, "Al": 5.13, "O": 65.81}, "method": "One small cell of this glass, which a learned potential quenched from the melt. r²SCAN in the DFT code relaxed the atoms without spin, in a cell whose volume the potential had set, and HSE06 was run on the result. A gap lies between a cell's highest filled and lowest empty levels at Γ, so tail and defect states count. The formation energy is from the elements' crystals and O₂ and N₂ molecules, with no correction. The quench is many orders of magnitude faster than any real melt's, and the glass has no hydrogen or pores, so a deposited film may be denser or lighter. This composition may crystallise or unmix when it is really melted.", "check_against_measurements": "None of these values has been checked against measurements.", "atoms_in_the_cell": {"Al": 4, "O": 52, "Si": 23}, "shows_crystalline_order": false, "formation_energy_ev_per_atom": -2.905, "r2scan_gap_ev": 4.79, "hse06_gap_ev": 5.946, "relaxation": {"converged": true, "steps": 6, "energy_change_ev": -0.086, "largest_force_left_ev_per_angstrom": 0.057}, "structure_from_the_learned_potential": {"cubic_cell_side_angstrom": 10.547, "positions_angstrom": {"Al": [[7.957, 0.244, 4.996], [4.258, 9.422, 0.819], [4.2, 1.351, 10.336], [5.098, 9.929, 3.922]], "O": [[2.638, 5.926, 4.085], [7.366, 10.496, 9.171], [0.162, 1.639, 4.314], [0.82, 8.757, 0.291], [1.551, 7.665, 2.463], [7.815, 1.905, 5.172], [4.44, 2.321, 1.227], [7.14, 4.346, 5.284], [6.904, 9.864, 3.828], [9.959, 6.612, 1.389], [2.524, 1.33, 4.951], [1.513, 8.104, 5.029], [1.839, 6.298, 0.218], [9.302, 6.438, 9.07], [0.967, 0.087, 2.182], [4.212, 5.654, 9.64], [5.354, 5.595, 3.811], [3.99, 7.819, 0.342], [2.816, 9.001, 7.194], [6.725, 1.154, 1.711], [3.616, 3.582, 3.818], [10.283, 2.975, 9.335], [7.786, 10.052, 6.523], [9.083, 0.105, 3.301], [4.624, 7.115, 7.318], [4.343, 2.145, 8.813], [10.462, 6.277, 3.93], [7.78, 9.607, 1.096], [4.473, 2.33, 6.109], [5.372, 9.638, 7.703], [9.001, 3.387, 7.013], [4.459, 9.447, 2.476], [5.399, 0.017, 0.009], [2.881, 0.025, 0.249], [4.651, 9.046, 5.314], [8.335, 1.559, 10.523], [6.615, 5.739, 8.47], [8.798, 6.372, 6.76], [3.782, 5.423, 1.73], [0.375, 0.686, 10.227], [8.01, 5.509, 3.055], [10.143, 2.192, 1.652], [0.815, 2.34, 6.852], [0.544, 7.696, 7.382], [4.559, 4.474, 7.445], [6.348, 3.433, 2.868], [0.747, 10.291, 6.212], [8.625, 8.056, 3.093], [6.581, 2.779, 7.425], [0.453, 4.919, 7.614], [7.408, 8.139, 8.241], [4.904, 1.327, 3.719]], "Si": [[7.006, 9.644, 7.881], [10.396, 1.083, 2.831], [4.381, 8.676, 6.846], [7.92, 6.644, 8.158], [10.428, 3.371, 7.74], [5.606, 2.114, 2.302], [4.965, 2.906, 7.539], [9.883, 1.915, 10.541], [1.275, 10.281, 0.603], [3.483, 6.31, 0.376], [8.049, 9.479, 2.659], [3.819, 2.223, 4.67], [6.752, 4.735, 3.762], [3.854, 5.151, 3.335], [4.99, 5.814, 8.224], [10.207, 6.352, 7.667], [7.147, 0.373, 0.218], [0.855, 7.303, 1.029], [7.632, 3.097, 6.219], [9.237, 6.558, 2.869], [1.379, 8.787, 6.483], [1.049, 1.258, 5.647], [1.41, 6.968, 3.913]]}}, "structure_relaxed_by_dft": {"cubic_cell_side_angstrom": 10.547, "positions_angstrom": {"Al": [[7.9, 0.245, 5.012], [4.26, 9.426, 0.819], [4.205, 1.37, 10.343], [5.067, 9.903, 3.921]], "O": [[2.685, 5.926, 4.114], [7.397, 10.431, 9.202], [0.132, 1.63, 4.324], [0.864, 8.755, 0.3], [1.641, 7.63, 2.438], [7.763, 1.911, 5.151], [4.467, 2.341, 1.226], [7.125, 4.357, 5.302], [6.881, 9.84, 3.839], [10.001, 6.628, 1.418], [2.511, 1.356, 4.936], [1.598, 8.141, 4.996], [1.856, 6.3, 0.181], [9.29, 6.456, 9.019], [0.943, 0.08, 2.19], [4.249, 5.638, 9.647], [5.39, 5.624, 3.795], [3.995, 7.839, 0.303], [2.804, 8.999, 7.219], [6.739, 1.135, 1.756], [3.669, 3.593, 3.798], [10.255, 2.963, 9.337], [7.737, 10.078, 6.541], [9.062, 0.093, 3.326], [4.632, 7.133, 7.345], [4.33, 2.164, 8.819], [10.508, 6.33, 3.95], [7.775, 9.583, 1.107], [4.465, 2.329, 6.113], [5.344, 9.666, 7.741], [8.984, 3.371, 7.001], [4.411, 9.428, 2.481], [5.4, 0.043, 0.029], [2.881, 0.055, 0.272], [4.635, 9.062, 5.34], [8.3, 1.568, 10.518], [6.631, 5.689, 8.414], [8.79, 6.352, 6.723], [3.79, 5.466, 1.733], [0.351, 0.68, 10.238], [8.059, 5.51, 3.089], [10.104, 2.173, 1.654], [0.798, 2.318, 6.862], [0.533, 7.665, 7.306], [4.541, 4.483, 7.425], [6.367, 3.441, 2.882], [0.758, 10.283, 6.192], [8.623, 8.053, 3.106], [6.564, 2.775, 7.432], [0.433, 4.904, 7.605], [7.351, 8.103, 8.177], [4.9, 1.317, 3.726]], "Si": [[6.976, 9.635, 7.898], [10.37, 1.074, 2.834], [4.373, 8.69, 6.883], [7.908, 6.631, 8.109], [10.404, 3.362, 7.742], [5.626, 2.121, 2.315], [4.951, 2.919, 7.541], [9.849, 1.9, 10.537], [1.278, 10.288, 0.611], [3.5, 6.324, 0.356], [8.027, 9.475, 2.677], [3.834, 2.237, 4.666], [6.773, 4.744, 3.77], [3.889, 5.171, 3.327], [5.002, 5.811, 8.218], [10.187, 6.335, 7.624], [7.147, 0.354, 0.237], [0.899, 7.296, 1.028], [7.603, 3.096, 6.223], [9.274, 6.572, 2.892], [1.395, 8.776, 6.461], [1.047, 1.258, 5.644], [1.474, 6.98, 3.902]]}}, "run_times": ["a learned potential's quench at 7 K/ps in LAMMPS, 4 melts to a run, 4 runs (398 to 400 atoms): 3,252 to 4,182 s each on 4 vCPUs (AMD EPYC).", "a learned potential's quench of 6 small cells in LAMMPS (79 atoms): 290 s on 4 vCPUs (AMD EPYC).", "r²SCAN relaxation, 6 runs (79 atoms): 15 to 55 s each on 16 vCPUs (AMD EPYC, Intel Xeon).", "r²SCAN single point, 6 runs (79 atoms): 5 to 8 s each on 16 vCPUs (AMD EPYC).", "HSE06 single point, 6 runs (79 atoms): 11 to 18 s each on 16 vCPUs (AMD EPYC)."]}